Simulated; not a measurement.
{"property": "how strain changes a point defect's energies", "host": "zinc-blende BN", "formula": "BN", "defect": "Mg on a site of B paired with an interstitial H", "symbol": "Mg_B–H_i", "method": "Plane-wave PAW DFT, in a supercell of 256 sites with one k-point away from Γ, Gaussian smearing of 0.01 eV and no symmetry, at 0 K and without vibrations, dispersion or spin–orbit coupling. Each charge starts from its own lowest site, structure and spin, which a search of many sites, rebonded shapes and random moves had found in r²SCAN and HSE06, without strain and with an older build. HSE06 relaxed the atoms to 0.005 eV/Å without strain, and to 0.01 at each strain of the series. DD-r²SCAN and r²SCAN each moved the atoms again, without strain. Each method has its own lattice and elastic constants, and its cutoff's middle is 510 eV in HSE06, 570 eV in DD-r²SCAN and 570 eV in r²SCAN. DD-r²SCAN is a dielectric-dependent global hybrid on r²SCAN, whose 22.4% of exact exchange is the inverse of r²SCAN's optical permittivity. G₀W₀ gives only the slope of the host's gap, on r²SCAN's orbitals and lattice and among 6×6×6 k-points. Each relaxed cell was searched for lower electronic states, with an open shell's net spin held. A strained one starts from the unstrained structure and magnetic order, so another form may come lower under strain. Dipoles come from the stress less the perfect supercell's, averaged over the defect's own symmetry. Charged formation energies have Kumagai and Oba's correction, with r²SCAN's static permittivity and its slope in the strain. Their dipoles take the band edge's own slope, in place of the program's estimated offset.", "known_error": "Against measurements, and as a share of their mean size, HSE06 missed the volumes of 12 dopants in Si, Ge, GaAs and diamond by 20% on average, the pressure shifts of 16 levels in Si, Ge, GaAs and InP by 19%, and the traceless dipoles of 6 defects in Si and diamond by 26%, with every clear sign right. Most of those levels' shifts are largely the band's own. No other host was checked, and so no oxide or nitride.", "definitions": "Strain and stress are positive in tension. The conventional cell's a lies along x and its b in the plane of x and y, and tensors are listed as xx, yy, zz, yz, xz and xy. The elastic dipole is minus the formation energy's slope in the strain, with the atoms' chemical potentials fixed. The relaxation volume is that energy's slope in the pressure, where 1 Å³ is 6.24 meV/GPa. It's the crystal's change of volume at a fixed number of sites. An atom's listed neighbours are only its nearest, and may leave out bonds that are over about a tenth longer. A charged defect's values depend on where its electrons go, and have the Fermi level tied to the valence band's top unless they name the conduction band. Where a strain splits either edge, dipoles and slopes take its mean, while the series takes the highest valence state and the lowest conduction one. Under biaxial strain the crystal is a film on the named plane with a free face, and under uniaxial stress a bar along the named direction with free sides, both by linear elasticity. Slopes are for the printed orientation under each equivalent plane or direction. The series takes at each sign the one that lowers the energy most, as if the defect could turn. Each charge is oriented and turned by itself, so the difference of two charges' printed slopes needn't be a level's.", "notes": [], "host_crystal": {"space_group": "F-43m", "a_b_c_Å": {"HSE06": [3.596, 3.596, 3.596], "DD-r²SCAN": [3.592, 3.592, 3.592], "r²SCAN": [3.61, 3.61, 3.61]}, "volume_per_atom_Å3": {"HSE06": 5.81, "DD-r²SCAN": 5.79, "r²SCAN": 5.88}, "bulk_modulus_GPa": {"HSE06": 404, "DD-r²SCAN": 411, "r²SCAN": 390}, "elastic_constants_in_HSE06_GPa": {"C11": 841, "C12": 186, "C44": 482}, "band_gap_eV": {"HSE06": 5.8, "DD-r²SCAN": 6.7, "r²SCAN": 5.0}, "gap_under_pressure_meV_per_GPa": {"HSE06": 3.3, "DD-r²SCAN": 3.8, "r²SCAN": 3.3, "G₀W₀": 5.0}, "dipole_to_add_per_unit_charge_for_the_conduction_band_in_HSE06_eV": [1.3, 1.3, 1.3, 0.0, 0.0, 0.0]}, "states": [{"charge": 1, "net_spin_μB": 1, "structure_in_HSE06": {"point_group_within_0.04_Å": "m", "in_words": "One Mg has 4 N at 1.82 to 1.86 Å, and lies on a site of B, which in the perfect crystal has 4 neighbours at a mean 1.56 Å. One H lies between the sites, with 1 N at 0.99 Å. The host's other largest moves are N by 0.32 Å and N by 0.31 Å. The largest moments, in μB, are 0.38 on N.", "nearest_atoms_Å": ["H 0.82 -0.82 0.81", "Mg -0.82 0.82 -0.81", "N 0.25 -0.25 0.23", "N 0.20 1.88 -1.88", "N -1.88 -0.20 -1.88", "N -1.92 1.92 0.22"]}, "Bader_charges_and_volumes_in_HSE06": "Mg +1.68 e and 4.0 Å³; H +0.53 e and 0.8 Å³; the perfect host's B +2.24 e and 1.5 Å³; the perfect host's N -2.24 e and 10.1 Å³", "elastic_dipole_eV": {"HSE06": [31.5, 31.5, 29.2, 0.0, 0.0, 2.8], "DD-r²SCAN": [31.9, 31.9, 29.8, 0.1, -0.1, 2.9], "r²SCAN": [31.2, 31.2, 28.4, 0.3, -0.3, 2.7]}, "relaxation_volume_Å3": {"HSE06": 12.2, "DD-r²SCAN": 12.2, "r²SCAN": 12.4}, "relaxation_volume_with_the_Fermi_level_at_the_conduction_band_Å3": {"HSE06": 12.7, "DD-r²SCAN": 12.8, "r²SCAN": 13.0}, "slopes_of_the_formation_energy": {"meV_per_%_of_biaxial_strain": {"(0 0 1)": {"HSE06": -502, "DD-r²SCAN": -510, "r²SCAN": -504}, "(0 1 0), (1 0 0)": {"HSE06": -469, "DD-r²SCAN": -480, "r²SCAN": -465}}, "meV_per_%_of_strain_under_uniaxial_stress": {"[1 1 0]": {"HSE06": -281, "DD-r²SCAN": -286, "r²SCAN": -280}, "[1 -1 0]": {"HSE06": -226, "DD-r²SCAN": -229, "r²SCAN": -227}, "[1 0 -1], [0 1 1], [0 1 -1], [1 0 1]": {"HSE06": -236, "DD-r²SCAN": -242, "r²SCAN": -234}}}}, {"charge": 0, "net_spin_μB": 0, "structure_in_HSE06": {"point_group_within_0.04_Å": "3m", "in_words": "One Mg has 4 N at 1.82 to 1.83 Å, and lies on a site of B, which in the perfect crystal has 4 neighbours at a mean 1.56 Å. One H lies between the sites, with 1 N at 0.99 Å. The host's other largest moves are N by 0.33 Å.", "nearest_atoms_Å": ["H 0.82 -0.82 0.82", "Mg -0.82 0.82 -0.82", "N 0.24 -0.24 0.24", "N 0.20 1.88 -1.88", "N -1.88 1.88 0.20", "N -1.88 -0.20 -1.88"]}, "Bader_charges_and_volumes_in_HSE06": "Mg +1.67 e and 3.9 Å³; H +0.52 e and 0.8 Å³", "elastic_dipole_eV": {"HSE06": [30.6, 30.6, 30.6, 2.0, -2.0, 2.0], "DD-r²SCAN": [31.0, 31.0, 31.0, 2.0, -2.0, 2.0], "r²SCAN": [30.2, 30.2, 30.2, 2.0, -2.0, 2.0]}, "relaxation_volume_Å3": {"HSE06": 12.1, "DD-r²SCAN": 12.1, "r²SCAN": 12.4}, "slopes_of_the_formation_energy": {"meV_per_%_of_biaxial_strain": {"(0 0 1), (0 1 0), (1 0 0)": {"HSE06": -477, "DD-r²SCAN": -487, "r²SCAN": -476}}, "meV_per_%_of_strain_under_uniaxial_stress": {"[1 1 0], [1 0 -1], [0 1 1]": {"HSE06": -260, "DD-r²SCAN": -266, "r²SCAN": -259}, "[1 -1 0], [0 1 -1], [1 0 1]": {"HSE06": -221, "DD-r²SCAN": -226, "r²SCAN": -219}}}}, {"charge": -2, "net_spin_μB": 0, "structure_in_HSE06": {"point_group_within_0.04_Å": "m", "in_words": "One Mg has 1 H at 1.58 Å, 4 N at 1.80 to 1.85 Å and 1 B at 2.25 Å, and lies on a site of B, which in the perfect crystal has 4 neighbours at a mean 1.56 Å. One H lies between the sites, with 1 B at 1.15 Å and 1 Mg at 1.58 Å. The host's other largest moves are B by 0.40 Å.", "nearest_atoms_Å": ["Mg -0.46 -0.46 -0.45", "H 0.46 0.46 0.45", "B 1.12 1.12 -0.23", "N -1.50 -1.50 -1.50", "N 0.59 0.59 -1.54", "N 0.62 -1.51 0.62", "N -1.51 0.62 0.62"]}, "Bader_charges_and_volumes_in_HSE06": "Mg +1.66 e and 3.7 Å³; H -0.71 e and 3.0 Å³", "elastic_dipole_eV": {"HSE06": [36.6, 36.6, 39.0, -1.8, -1.8, 0.5], "DD-r²SCAN": [37.3, 37.3, 39.7, -2.0, -2.0, 0.5], "r²SCAN": [35.9, 35.9, 38.3, -1.9, -1.9, 0.4]}, "relaxation_volume_Å3": {"HSE06": 14.8, "DD-r²SCAN": 14.9, "r²SCAN": 15.1}, "relaxation_volume_with_the_Fermi_level_at_the_conduction_band_Å3": {"HSE06": 13.8, "DD-r²SCAN": 13.7, "r²SCAN": 14.0}, "slopes_of_the_formation_energy": {"meV_per_%_of_biaxial_strain": {"(0 0 1)": {"HSE06": -561, "DD-r²SCAN": -574, "r²SCAN": -557}, "(0 1 0), (1 0 0)": {"HSE06": -595, "DD-r²SCAN": -609, "r²SCAN": -590}}, "meV_per_%_of_strain_under_uniaxial_stress": {"[1 1 0]": {"HSE06": -288, "DD-r²SCAN": -295, "r²SCAN": -284}, "[1 -1 0]": {"HSE06": -278, "DD-r²SCAN": -285, "r²SCAN": -276}, "[1 0 -1], [0 1 -1]": {"HSE06": -318, "DD-r²SCAN": -327, "r²SCAN": -315}, "[0 1 1], [1 0 1]": {"HSE06": -283, "DD-r²SCAN": -288, "r²SCAN": -278}}}}], "levels": [{"transition": "(+1/0)", "notes": ["In HSE06 and r²SCAN it lies outside the gap."], "above_the_valence_band_eV": {"HSE06": -0.02, "DD-r²SCAN": 0.3, "r²SCAN": -0.24}, "growth_of_its_distance_from_the_valence_band_meV_per_GPa": {"HSE06": 0, "DD-r²SCAN": -1, "r²SCAN": 0}, "growth_of_its_distance_from_the_conduction_band_meV_per_GPa": {"HSE06": 4, "DD-r²SCAN": 4, "r²SCAN": 4}}, {"transition": "(0/-2)", "above_the_valence_band_eV": {"HSE06": 4.82, "DD-r²SCAN": 5.2, "r²SCAN": 4.1}, "growth_of_its_distance_from_the_valence_band_meV_per_GPa": {"HSE06": 8, "DD-r²SCAN": 9, "r²SCAN": 8}, "growth_of_its_distance_from_the_conduction_band_meV_per_GPa": {"HSE06": -5, "DD-r²SCAN": -5, "r²SCAN": -5}}], "agreement_of_the_methods": "Each of the defect's volumes and slopes has 3 methods. Of the 22 that aren't close to zero, they agree on every sign, and their range is a median 3% of the largest size. They agree on the order of the charges' volumes.", "series_in_HSE06": {"hydrostatic_pressure": {"volume_change_%": [-1.5, 0.0, 1.5], "pressure_GPa": [6.24, 0.0, -5.89], "band_gap_eV": [5.824, 5.805, 5.784], "charge_+1": {"change_in_formation_energy_meV": [465, 0, -456], "the_same_at_the_conduction_band_meV": [485, 0, -477], "mean_distance_from_Mg_to_its_4_nearest_N_Å": [1.824, 1.834, 1.844], "mean_distance_from_H_to_its_1_nearest_N_Å": [0.992, 0.993, 0.994]}, "charge_0": {"change_in_formation_energy_meV": [464, 0, -455], "mean_distance_from_Mg_to_its_4_nearest_N_Å": [1.813, 1.823, 1.832], "mean_distance_from_H_to_its_1_nearest_N_Å": [0.99, 0.991, 0.992]}, "charge_-2": {"change_in_formation_energy_meV": [569, 0, -561], "mean_distance_from_Mg_to_its_1_nearest_H_Å": [1.572, 1.578, 1.585], "mean_distance_from_H_to_its_1_nearest_B_Å": [1.155, 1.154, 1.153]}, "(+1/0)_above_the_valence_band_eV": [-0.023, -0.022, -0.021], "notes": ["At -1.5%, 0 and +1.5%, (+1/0) lies in the valence band, so the charge +1 isn't stable in the gap there, though the supercell holds it."], "(0/-2)_above_the_valence_band_eV": [4.868, 4.815, 4.762]}, "biaxial_strain_on_(0 0 1)_unless_another_is_named": {"strain_%": [-2.0, -1.0, 0.0, 1.0, 2.0], "stress_GPa": [-20.32, -9.8, 0.0, 9.12, 17.6], "volume_change_per_unit_strain": 1.56, "band_gap_eV": [5.566, 5.687, 5.805, 5.522, 5.257], "rise_of_the_valence_top_beyond_its_mean_slope_meV": [110, 52, 0, 95, 186], "what_spin–orbit_coupling_would_add_to_that_rise_meV": [-1, -1, 0, -8, -7], "charge_+1": {"plane": ["(0 1 0)", "(0 1 0)", null, "(0 0 1)", "(0 0 1)"], "change_in_formation_energy_meV": [1003, 509, 0, -410, -833], "the_same_at_the_conduction_band_meV": [765, 392, 0, -693, -1381], "mean_distance_from_Mg_to_its_4_nearest_N_Å": [1.813, 1.824, 1.834, 1.844, 1.854], "mean_distance_from_H_to_its_1_nearest_N_Å": [0.99, 0.992, 0.993, 0.994, 0.994]}, "charge_0": {"change_in_formation_energy_meV": [949, 476, 0, -478, -959], "mean_distance_from_Mg_to_its_4_nearest_N_Å": [1.804, 1.813, 1.823, 1.833, 1.843], "mean_distance_from_H_to_its_1_nearest_N_Å": [0.988, 0.99, 0.991, 0.992, 0.993]}, "charge_-2": {"plane": ["(0 0 1)", "(0 0 1)", null, "(0 1 0)", "(0 1 0)"], "change_in_formation_energy_meV": [915, 462, 0, -788, -1565], "mean_distance_from_Mg_to_its_1_nearest_H_Å": [1.558, 1.568, 1.578, 1.584, 1.59], "mean_distance_from_H_to_its_1_nearest_B_Å": [1.151, 1.153, 1.154, 1.152, 1.15]}, "(+1/0)_above_the_valence_band_eV": [-0.077, -0.055, -0.022, -0.09, -0.148], "notes": ["At -2%, -1%, 0, +1% and +2%, (+1/0) lies in the valence band, so the charge +1 isn't stable in the gap there, though the supercell holds it."], "(0/-2)_above_the_valence_band_eV": [4.798, 4.808, 4.815, 4.66, 4.512]}, "uniaxial_stress_along_[1 1 0]_unless_another_is_named": {"strain_%": [-1.0, 0.0, 1.0], "stress_GPa": [-9.84, 0.0, 9.25], "volume_change_per_unit_strain": 0.79, "band_gap_eV": [5.718, 5.805, 5.655], "rise_of_the_valence_top_beyond_its_mean_slope_meV": [53, 0, 47], "what_spin–orbit_coupling_would_add_to_that_rise_meV": [-7, 0, -7], "charge_+1": {"direction": ["[1 -1 0]", null, "[1 1 0]"], "change_in_formation_energy_meV": [272, 0, -236], "the_same_at_the_conduction_band_meV": [185, 0, -386], "mean_distance_from_Mg_to_its_4_nearest_N_Å": [1.828, 1.834, 1.838], "mean_distance_from_H_to_its_1_nearest_N_Å": [0.992, 0.993, 0.993]}, "charge_0": {"direction": ["[1 -1 0]", null, "[1 1 0]"], "change_in_formation_energy_meV": [218, 0, -263], "mean_distance_from_Mg_to_its_4_nearest_N_Å": [1.818, 1.823, 1.828], "mean_distance_from_H_to_its_1_nearest_N_Å": [0.99, 0.991, 0.991]}, "charge_-2": {"direction": ["[1 -1 0]", null, "[1 0 -1]"], "change_in_formation_energy_meV": [168, 0, -420], "mean_distance_from_Mg_to_its_1_nearest_H_Å": [1.577, 1.578, 1.576], "mean_distance_from_H_to_its_1_nearest_B_Å": [1.152, 1.154, 1.151]}, "(+1/0)_above_the_valence_band_eV": [-0.076, -0.022, -0.049], "notes": ["At -1%, 0 and +1%, (+1/0) lies in the valence band, so the charge +1 isn't stable in the gap there, though the supercell holds it."], "(0/-2)_above_the_valence_band_eV": [4.79, 4.815, 4.737]}}, "run_times": ["HSE06 relaxation and search for lower states of the perfect supercell, in the DFT code (256 atoms): 29 s on one H200.", "HSE06 relaxation and search for lower states, in the DFT code, 3 runs (257 atoms): 31 to 33 s each on one H100.", "HSE06 relaxations and searches for lower states under strain of the perfect supercell, in the DFT code (256 atoms): 44 s on one H100.", "HSE06 relaxations and searches for lower states under strain of the perfect supercell, in the DFT code, 5 runs (256 atoms): 42 to 103 s each on one H200.", "HSE06 relaxations and searches for lower states under strain, in the DFT code, 3 runs (257 atoms): 170 to 207 s each on one H100.", "DD-r²SCAN relaxation and search for lower states of the perfect supercell, in the DFT code (256 atoms): 29 s on one H200.", "DD-r²SCAN relaxation and search for lower states, in the DFT code, 3 runs (257 atoms): 39 to 50 s each on one H100.", "r²SCAN relaxation and search for lower states of the perfect supercell, in the DFT code (256 atoms): 100 s on 8 vCPUs (AMD EPYC).", "r²SCAN relaxation and search for lower states, in the DFT code, 3 runs (257 atoms): 174 to 337 s each on 8 vCPUs (AMD EPYC 9755, Intel Xeon)."]}